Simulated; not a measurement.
{"series": "Reactions of Mo((CH3)3CN)2Cl2 in the gas: addition at Mo–(CH3)3CN", "what_changes": "the other molecule", "about": "These values are gathered from the members' own records, and the series may have further members that aren't given here. A pair of members is compared in the methods that have both. The methods disagree on it if two put it in opposite orders, each by more than any stated margin, and it's otherwise too close to tell if one is within that margin. Signs are counted likewise. A percentage is null where the mean size is within the margin. Agreement between methods doesn't show that they're right.", "quantities": [{"quantity": "the reaction's enthalpy at 298 K, in kJ/mol", "methods_and_checks": ["Single points in def2-TZVPD in PySCF, on ωB97X-D3(BJ) structures (or in a few cases ωB97X-V's) that the learned potential OrbMol-v2 proposed, with harmonic thermal terms. Each is one reaction of free molecules in the gas, which was listed by rule, and the pair may react faster in another way. Against measurements on small molecules, ωB97M-V missed three of our five marks. Its reaction enthalpies are off by 7 kJ/mol on average (8%) in 27 cases with no transition metal, which passed, and by 20 (24%) in 14 with one, which missed. Its 16 rates of abstraction are off threefold on average, which passed. Its 12 other rates are off twentyfold, and their changes between like cases by 106%, which missed. The worst are its only two of transition metals: Ti(NMe2)4 with NH3 is ten million times too slow, for no known reason, and Fe(CO)4 with H2, which changes spin, 20,000 times too fast. Its 20 activation energies are off by 7 kJ/mol (42%), which missed. In that order CCSD(T), which lacks that Ti case, is off by 6%, 16%, elevenfold, eightfold and 21%. Four more cases have no calculated rate. Nearly all the rates are of silanes and germanes, and none is of Mo, W, Ru, Rh or Ir, nor of an exchange between centres, a silylation, an addition to an oxo or a transfer of O."], "members": [{"member": "Mo((CH3)3CN)2Cl2 + BCl3 → Mo(BCl2NC(CH3)3)((CH3)3CN)Cl3", "note": "Its own record has doubts.", "ωB97M-V": -63.9, "PW6B95-D3(BJ)": -66.9, "PBE0-D3(BJ)": -65.4, "r²SCAN-D4": -64.3}, {"member": "Mo((CH3)3CN)2Cl2 + BH3 → MoH(BH2NC(CH3)3)((CH3)3CN)Cl2", "note": "Its own record has doubts.", "ωB97M-V": -100.8, "PW6B95-D3(BJ)": -97.5, "PBE0-D3(BJ)": -99.9, "r²SCAN-D4": -93.2}, {"member": "Mo((CH3)3CN)2Cl2 + CH3OH → Mo((CH3)3CNH)((CH3)3CN)(CH3O)Cl2", "note": "Its own record has doubts.", "ωB97M-V": -53.2, "PW6B95-D3(BJ)": -52.4, "PBE0-D3(BJ)": -52.3, "r²SCAN-D4": -64.0}, {"member": "Mo((CH3)3CN)2Cl2 + H2 → MoH((CH3)3CNH)((CH3)3CN)Cl2", "note": "Its own record has doubts.", "ωB97M-V": 6.0, "PW6B95-D3(BJ)": 17.1, "PBE0-D3(BJ)": 9.3, "r²SCAN-D4": 19.3}, {"member": "Mo((CH3)3CN)2Cl2 + H2O → Mo((CH3)3CNH)((CH3)3CN)(OH)Cl2", "note": "Its own record has doubts.", "ωB97M-V": -44.7, "PW6B95-D3(BJ)": -40.4, "PBE0-D3(BJ)": -40.7, "r²SCAN-D4": -51.8}, {"member": "Mo((CH3)3CN)2Cl2 + HCl → Mo((CH3)3CNH)((CH3)3CN)Cl3", "note": "Its own record has doubts.", "ωB97M-V": -67.4, "PW6B95-D3(BJ)": -69.9, "PBE0-D3(BJ)": -70.8, "r²SCAN-D4": -72.9}, {"member": "Mo((CH3)3CN)2Cl2 + HI → Mo((CH3)3CNH)((CH3)3CN)Cl2I", "note": "Its own record has doubts.", "ωB97M-V": -77.5, "PW6B95-D3(BJ)": -83.8, "PBE0-D3(BJ)": -85.0, "r²SCAN-D4": -76.6}, {"member": "Mo((CH3)3CN)2Cl2 + N2H4 → Mo((CH3)3CNH)((CH3)3CN)(NH2NH)Cl2", "note": "Its own record has doubts.", "ωB97M-V": -70.5, "PW6B95-D3(BJ)": -65.7, "PBE0-D3(BJ)": -65.1, "r²SCAN-D4": -68.3}, {"member": "Mo((CH3)3CN)2Cl2 + NH3 → Mo((CH3)3CNH)((CH3)3CN)(NH2)Cl2", "note": "Its own record has doubts.", "ωB97M-V": -28.0, "PW6B95-D3(BJ)": -22.3, "PBE0-D3(BJ)": -25.1, "r²SCAN-D4": -27.6}, {"member": "Mo((CH3)3CN)2Cl2 + Si2H6 → Mo(SiH3NC(CH3)3)((CH3)3CN)(SiH3)Cl2", "note": "Its own record has doubts.", "ωB97M-V": -68.2, "PW6B95-D3(BJ)": -61.5, "PBE0-D3(BJ)": -53.0, "r²SCAN-D4": -35.9}, {"member": "Mo((CH3)3CN)2Cl2 + SiH2Cl2 → Mo(SiH2ClNC(CH3)3)((CH3)3CN)Cl3", "note": "Its own record has doubts.", "ωB97M-V": -35.7, "PW6B95-D3(BJ)": -42.2, "PBE0-D3(BJ)": -37.3, "r²SCAN-D4": -34.2}, {"member": "Mo((CH3)3CN)2Cl2 + SiH4 → Mo((CH3)3CNH)((CH3)3CN)(SiH3)Cl2", "note": "Its own record has doubts.", "ωB97M-V": -17.4, "PW6B95-D3(BJ)": -13.4, "PBE0-D3(BJ)": -18.3, "r²SCAN-D4": 1.4}, {"member": "Mo((CH3)3CN)2Cl2 + SiH4 → MoH(SiH3NC(CH3)3)((CH3)3CN)Cl2", "note": "Its own record has doubts.", "ωB97M-V": -26.2, "PW6B95-D3(BJ)": -19.4, "PBE0-D3(BJ)": -20.3, "r²SCAN-D4": -13.0}], "agreement": {"margin": 4.0, "all methods": {"on_each_member's_sign": {"agree": 12, "disagree": 0, "too_close_to_tell": 1}, "on_each_pair's_order": {"agree": 64, "disagree": 3, "too_close_to_tell": 11}}, "PW6B95-D3(BJ) against ωB97M-V": {"on_each_member's_sign": {"agree": 13, "disagree": 0}, "on_each_pair's_order": {"agree": 70, "disagree": 1, "too_close_to_tell": 7}, "mean_difference": 2.25, "mean_absolute_difference_as_percent_of_the_mean_size": 10.0, "mean_absolute_difference_in_changes_between_members_as_percent_of_their_mean_size": 18.4}, "PBE0-D3(BJ) against ωB97M-V": {"on_each_member's_sign": {"agree": 13, "disagree": 0}, "on_each_pair's_order": {"agree": 68, "disagree": 1, "too_close_to_tell": 9}, "mean_difference": 1.82, "mean_absolute_difference_as_percent_of_the_mean_size": 8.1, "mean_absolute_difference_in_changes_between_members_as_percent_of_their_mean_size": 18.0}, "r²SCAN-D4 against ωB97M-V": {"on_each_member's_sign": {"agree": 12, "disagree": 0, "too_close_to_tell": 1}, "on_each_pair's_order": {"agree": 66, "disagree": 3, "too_close_to_tell": 9}, "mean_difference": 5.11, "mean_absolute_difference_as_percent_of_the_mean_size": 17.3, "mean_absolute_difference_in_changes_between_members_as_percent_of_their_mean_size": 39.3}}}, {"quantity": "the enthalpy of the fastest path's highest saddle over the free reactants at 298 K, in kJ/mol", "methods_and_checks": ["Single points in def2-TZVPD in PySCF, on ωB97X-D3(BJ) structures (or in a few cases ωB97X-V's) that the learned potential OrbMol-v2 proposed, with harmonic thermal terms. Each is one reaction of free molecules in the gas, which was listed by rule, and the pair may react faster in another way. Against measurements on small molecules, ωB97M-V missed three of our five marks. Its reaction enthalpies are off by 7 kJ/mol on average (8%) in 27 cases with no transition metal, which passed, and by 20 (24%) in 14 with one, which missed. Its 16 rates of abstraction are off threefold on average, which passed. Its 12 other rates are off twentyfold, and their changes between like cases by 106%, which missed. The worst are its only two of transition metals: Ti(NMe2)4 with NH3 is ten million times too slow, for no known reason, and Fe(CO)4 with H2, which changes spin, 20,000 times too fast. Its 20 activation energies are off by 7 kJ/mol (42%), which missed. In that order CCSD(T), which lacks that Ti case, is off by 6%, 16%, elevenfold, eightfold and 21%. Four more cases have no calculated rate. Nearly all the rates are of silanes and germanes, and none is of Mo, W, Ru, Rh or Ir, nor of an exchange between centres, a silylation, an addition to an oxo or a transfer of O."], "members": [{"member": "Mo((CH3)3CN)2Cl2 + BCl3 → Mo(BCl2NC(CH3)3)((CH3)3CN)Cl3", "note": "Its own record has doubts.", "ωB97M-V": 9.8, "PW6B95-D3(BJ)": 3.3, "PBE0-D3(BJ)": 8.4, "r²SCAN-D4": 10.2}, {"member": "Mo((CH3)3CN)2Cl2 + BH3 → MoH(BH2NC(CH3)3)((CH3)3CN)Cl2", "note": "Its own record has doubts.", "ωB97M-V": -93.0, "PW6B95-D3(BJ)": -94.2, "PBE0-D3(BJ)": -98.0, "r²SCAN-D4": -92.7}, {"member": "Mo((CH3)3CN)2Cl2 + CH3OH → Mo((CH3)3CNH)((CH3)3CN)(CH3O)Cl2", "note": "Its own record has doubts.", "ωB97M-V": 37.7, "PW6B95-D3(BJ)": 40.6, "PBE0-D3(BJ)": 34.3, "r²SCAN-D4": 25.0}, {"member": "Mo((CH3)3CN)2Cl2 + H2 → MoH((CH3)3CNH)((CH3)3CN)Cl2", "note": "Its own record has doubts.", "ωB97M-V": 143.6, "PW6B95-D3(BJ)": 147.0, "PBE0-D3(BJ)": 133.2, "r²SCAN-D4": 137.1}, {"member": "Mo((CH3)3CN)2Cl2 + H2O → Mo((CH3)3CNH)((CH3)3CN)(OH)Cl2", "note": "Its own record has doubts.", "ωB97M-V": 43.5, "PW6B95-D3(BJ)": 47.3, "PBE0-D3(BJ)": 41.0, "r²SCAN-D4": 31.9}, {"member": "Mo((CH3)3CN)2Cl2 + HCl → Mo((CH3)3CNH)((CH3)3CN)Cl3", "note": "Its own record has doubts.", "ωB97M-V": 11.2, "PW6B95-D3(BJ)": 8.7, "PBE0-D3(BJ)": -0.8, "r²SCAN-D4": -6.2}, {"member": "Mo((CH3)3CN)2Cl2 + HI → Mo((CH3)3CNH)((CH3)3CN)Cl2I", "note": "Its own record has doubts.", "ωB97M-V": 12.5, "PW6B95-D3(BJ)": 4.4, "PBE0-D3(BJ)": -7.3, "r²SCAN-D4": -9.4}, {"member": "Mo((CH3)3CN)2Cl2 + N2H4 → Mo((CH3)3CNH)((CH3)3CN)(NH2NH)Cl2", "note": "Its own record has doubts.", "ωB97M-V": 55.5, "PW6B95-D3(BJ)": 55.2, "PBE0-D3(BJ)": 48.2, "r²SCAN-D4": 38.9}, {"member": "Mo((CH3)3CN)2Cl2 + NH3 → Mo((CH3)3CNH)((CH3)3CN)(NH2)Cl2", "note": "Its own record has doubts.", "ωB97M-V": 78.7, "PW6B95-D3(BJ)": 82.8, "PBE0-D3(BJ)": 73.0, "r²SCAN-D4": 70.1}, {"member": "Mo((CH3)3CN)2Cl2 + Si2H6 → Mo(SiH3NC(CH3)3)((CH3)3CN)(SiH3)Cl2", "note": "Its own record has doubts.", "ωB97M-V": 103.5, "PW6B95-D3(BJ)": 89.8, "PBE0-D3(BJ)": 92.0, "r²SCAN-D4": 101.4}, {"member": "Mo((CH3)3CN)2Cl2 + SiH2Cl2 → Mo(SiH2ClNC(CH3)3)((CH3)3CN)Cl3", "note": "Its own record has doubts.", "ωB97M-V": 60.4, "PW6B95-D3(BJ)": 51.4, "PBE0-D3(BJ)": 54.9, "r²SCAN-D4": 59.4}, {"member": "Mo((CH3)3CN)2Cl2 + SiH4 → Mo((CH3)3CNH)((CH3)3CN)(SiH3)Cl2", "note": "Its own record has doubts.", "ωB97M-V": 121.5, "PW6B95-D3(BJ)": 116.4, "PBE0-D3(BJ)": 106.3, "r²SCAN-D4": 117.2}, {"member": "Mo((CH3)3CN)2Cl2 + SiH4 → MoH(SiH3NC(CH3)3)((CH3)3CN)Cl2", "note": "Its own record has doubts.", "ωB97M-V": 78.4, "PW6B95-D3(BJ)": 68.1, "PBE0-D3(BJ)": 64.7, "r²SCAN-D4": 67.6}], "agreement": {"margin": 4.0, "all methods": {"on_each_member's_sign": {"agree": 10, "disagree": 2, "too_close_to_tell": 1}, "on_each_pair's_order": {"agree": 73, "disagree": 1, "too_close_to_tell": 4}}, "PW6B95-D3(BJ) against ωB97M-V": {"on_each_member's_sign": {"agree": 12, "disagree": 0, "too_close_to_tell": 1}, "on_each_pair's_order": {"agree": 73, "disagree": 0, "too_close_to_tell": 5}, "mean_difference": -3.27, "mean_absolute_difference_as_percent_of_the_mean_size": 8.3, "mean_absolute_difference_in_changes_between_members_as_percent_of_their_mean_size": 10.4}, "PBE0-D3(BJ) against ωB97M-V": {"on_each_member's_sign": {"agree": 11, "disagree": 1, "too_close_to_tell": 1}, "on_each_pair's_order": {"agree": 74, "disagree": 0, "too_close_to_tell": 4}, "mean_difference": -8.72, "mean_absolute_difference_as_percent_of_the_mean_size": 13.4, "mean_absolute_difference_in_changes_between_members_as_percent_of_their_mean_size": 9.6}, "r²SCAN-D4 against ωB97M-V": {"on_each_member's_sign": {"agree": 11, "disagree": 2}, "on_each_pair's_order": {"agree": 74, "disagree": 0, "too_close_to_tell": 4}, "mean_difference": -8.68, "mean_absolute_difference_as_percent_of_the_mean_size": 13.4, "mean_absolute_difference_in_changes_between_members_as_percent_of_their_mean_size": 12.7}}}]}